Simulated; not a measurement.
{"series": "Vacancies, alone or with a guest, diffusing along the (103)[010] symmetric tilt boundary of MoSi2 (C11b)", "what_changes": "the moving element", "about": "These values are gathered from the members' own records, and the series may have further members that aren't given here. A pair of members is compared in the methods that have both. The methods disagree on it if two put it in opposite orders, each by more than any stated margin, and it's otherwise too close to tell if one is within that margin. Signs are counted likewise. A percentage is null where the mean size is within the margin. Agreement between methods doesn't show that they're right.", "quantities": [{"quantity": "migration barrier in the easiest direction, in eV", "methods_and_checks": ["r²SCAN forms and saddles in the DFT code, from a learned potential's search, with the other methods as single points on those structures, scaled to their own lattices. They're at 0 K, with one defect in a small periodic cell. Each migration barrier counts from the lowest state in its own cell, so a boundary that binds the mover can have a higher one than the crystal and still carry more. A migration barrier leaves out the cost of forming the defect. Antisites weren't sought beside a guest, while one of the host's own defects stands for any small group that was found with that atom less or more. Too few measurements could be compared to pass or fail our migration barriers in conducting compounds. The mean error of r²SCAN was 1.56 eV for 3 loosely measured activation energies of guests in films of TiN (205% of their size, with all of ours too high). Such measurements disagree widely, and a film may have open gaps between its grains."], "members": [{"member": "B in place of Si, with one Si vacancy", "r²SCAN": 1.27, "PBEsol": 1.21, "RPBE": 1.18}, {"member": "Al in place of Si, with one Si vacancy", "r²SCAN": 1.7, "PBEsol": 1.51, "RPBE": 1.47}, {"member": "the Si vacancy"}, {"member": "P in place of Si, with one Si vacancy", "r²SCAN": 1.8, "PBEsol": 1.7, "RPBE": 1.63}, {"member": "S in place of Si, with one Si vacancy", "r²SCAN": 1.95, "PBEsol": 1.75, "RPBE": 1.73}, {"member": "Cl in place of Si, with one Si vacancy", "r²SCAN": 2.32, "PBEsol": 2.07, "RPBE": 2.15}, {"member": "Cu in place of Si, with one Si vacancy", "r²SCAN": 1.95, "PBEsol": 1.74, "RPBE": 1.69}, {"member": "As in place of Si, with one Si vacancy", "r²SCAN": 1.75, "PBEsol": 1.62, "RPBE": 1.55}, {"member": "the Mo vacancy", "r²SCAN": 4.33, "PBEsol": 4.17, "RPBE": 3.91}, {"member": "Sb in place of Si, with one Si vacancy", "r²SCAN": 1.76, "PBEsol": 1.61, "RPBE": 1.55}]}, {"quantity": "segregation energy of the lowest state, in eV (negative where it's bound)", "methods_and_checks": ["r²SCAN forms and saddles in the DFT code, from a learned potential's search, with the other methods as single points on those structures, scaled to their own lattices. They're at 0 K, with one defect in a small periodic cell. Each migration barrier counts from the lowest state in its own cell, so a boundary that binds the mover can have a higher one than the crystal and still carry more. A migration barrier leaves out the cost of forming the defect. Antisites weren't sought beside a guest, while one of the host's own defects stands for any small group that was found with that atom less or more. Too few measurements could be compared to pass or fail our migration barriers in conducting compounds. The mean error of r²SCAN was 1.56 eV for 3 loosely measured activation energies of guests in films of TiN (205% of their size, with all of ours too high). Such measurements disagree widely, and a film may have open gaps between its grains. The perfect crystal's energy, from which a segregation energy counts, is corrected to a cell of 432 sites, by a method's own change there, or else by that of r²SCAN (or RPBE, for RPBE+D4). In MoSi2 and WSi2 a defect's energy can converge slowly with the cell's size. So a weak binding's sign may differ at a lower coverage. "], "members": [{"member": "B in place of Si, with one Si vacancy", "r²SCAN": -2.27, "PBEsol": -2.03, "RPBE": -1.98}, {"member": "Al in place of Si, with one Si vacancy", "r²SCAN": -1.66, "PBEsol": -1.56, "RPBE": -1.46}, {"member": "the Si vacancy", "r²SCAN": -1.51, "PBEsol": -1.44, "RPBE": -1.36}, {"member": "P in place of Si, with one Si vacancy", "r²SCAN": -1.46, "PBEsol": -1.39, "RPBE": -1.32}, {"member": "S in place of Si, with one Si vacancy", "r²SCAN": -1.4, "PBEsol": -1.32, "RPBE": -1.26}, {"member": "Cl in place of Si, with one Si vacancy", "r²SCAN": -1.44, "PBEsol": -1.49, "RPBE": -1.46}, {"member": "Cu in place of Si, with one Si vacancy", "r²SCAN": -3.0, "PBEsol": -2.78, "RPBE": -2.6}, {"member": "As in place of Si, with one Si vacancy", "r²SCAN": -1.42, "PBEsol": -1.34, "RPBE": -1.28}, {"member": "the Mo vacancy", "PBEsol": -0.88, "RPBE": -0.84}, {"member": "Sb in place of Si, with one Si vacancy", "r²SCAN": -1.36, "PBEsol": -1.28, "RPBE": -1.22}]}, {"quantity": "migration barrier in the easiest direction less the perfect crystal's, in eV", "methods_and_checks": ["r²SCAN forms and saddles in the DFT code, from a learned potential's search, with the other methods as single points on those structures, scaled to their own lattices. They're at 0 K, with one defect in a small periodic cell. Each migration barrier counts from the lowest state in its own cell, so a boundary that binds the mover can have a higher one than the crystal and still carry more. A migration barrier leaves out the cost of forming the defect. Antisites weren't sought beside a guest, while one of the host's own defects stands for any small group that was found with that atom less or more. Too few measurements could be compared to pass or fail our migration barriers in conducting compounds. The mean error of r²SCAN was 1.56 eV for 3 loosely measured activation energies of guests in films of TiN (205% of their size, with all of ours too high). Such measurements disagree widely, and a film may have open gaps between its grains."], "members": [{"member": "B in place of Si, with one Si vacancy", "r²SCAN": 0.66, "PBEsol": 0.6, "RPBE": 0.63}, {"member": "Al in place of Si, with one Si vacancy", "r²SCAN": 1.09, "PBEsol": 0.89, "RPBE": 0.91}, {"member": "the Si vacancy"}, {"member": "P in place of Si, with one Si vacancy", "r²SCAN": 0.94, "PBEsol": 0.88, "RPBE": 0.86}, {"member": "S in place of Si, with one Si vacancy", "r²SCAN": 0.8, "PBEsol": 0.63, "RPBE": 0.68}, {"member": "Cl in place of Si, with one Si vacancy", "r²SCAN": 0.8, "PBEsol": 0.66, "RPBE": 0.78}, {"member": "Cu in place of Si, with one Si vacancy", "r²SCAN": 1.36, "PBEsol": 1.23, "RPBE": 1.2}, {"member": "As in place of Si, with one Si vacancy", "r²SCAN": 0.84, "PBEsol": 0.71, "RPBE": 0.73}, {"member": "the Mo vacancy", "r²SCAN": -1.58, "PBEsol": -1.45, "RPBE": -1.42}, {"member": "Sb in place of Si, with one Si vacancy", "r²SCAN": 0.8, "PBEsol": 0.63, "RPBE": 0.66}]}, {"quantity": "activation energy of that mover's dilute flux in the easiest direction less the perfect crystal's, in eV (with the segregation energy counted)", "methods_and_checks": ["r²SCAN forms and saddles in the DFT code, from a learned potential's search, with the other methods as single points on those structures, scaled to their own lattices. They're at 0 K, with one defect in a small periodic cell. Each migration barrier counts from the lowest state in its own cell, so a boundary that binds the mover can have a higher one than the crystal and still carry more. A migration barrier leaves out the cost of forming the defect. Antisites weren't sought beside a guest, while one of the host's own defects stands for any small group that was found with that atom less or more. Too few measurements could be compared to pass or fail our migration barriers in conducting compounds. The mean error of r²SCAN was 1.56 eV for 3 loosely measured activation energies of guests in films of TiN (205% of their size, with all of ours too high). Such measurements disagree widely, and a film may have open gaps between its grains. The perfect crystal's energy, from which a segregation energy counts, is corrected to a cell of 432 sites, by a method's own change there, or else by that of r²SCAN (or RPBE, for RPBE+D4). In MoSi2 and WSi2 a defect's energy can converge slowly with the cell's size. So a weak binding's sign may differ at a lower coverage. "], "members": [{"member": "B in place of Si, with one Si vacancy", "r²SCAN": -1.61, "PBEsol": -1.43, "RPBE": -1.34}, {"member": "Al in place of Si, with one Si vacancy", "r²SCAN": -0.57, "PBEsol": -0.67, "RPBE": -0.55}, {"member": "the Si vacancy", "r²SCAN": -1.07, "PBEsol": -1.05, "RPBE": -0.91}, {"member": "P in place of Si, with one Si vacancy", "r²SCAN": -0.52, "PBEsol": -0.51, "RPBE": -0.46}, {"member": "S in place of Si, with one Si vacancy", "r²SCAN": -0.6, "PBEsol": -0.69, "RPBE": -0.58}, {"member": "Cl in place of Si, with one Si vacancy", "r²SCAN": -0.64, "PBEsol": -0.83, "RPBE": -0.69}, {"member": "Cu in place of Si, with one Si vacancy", "r²SCAN": -1.64, "PBEsol": -1.55, "RPBE": -1.4}, {"member": "As in place of Si, with one Si vacancy", "r²SCAN": -0.58, "PBEsol": -0.64, "RPBE": -0.55}, {"member": "the Mo vacancy", "r²SCAN": -2.54, "PBEsol": -2.33, "RPBE": -2.27}, {"member": "Sb in place of Si, with one Si vacancy", "r²SCAN": -0.57, "PBEsol": -0.65, "RPBE": -0.56}], "agreement": {"margin": 0.05, "all methods": {"on_each_member's_sign": {"agree": 10, "disagree": 0}, "on_each_pair's_order": {"agree": 35, "disagree": 0, "too_close_to_tell": 10}}, "PBEsol against r²SCAN": {"on_each_member's_sign": {"agree": 10, "disagree": 0}, "on_each_pair's_order": {"agree": 35, "disagree": 0, "too_close_to_tell": 10}, "mean_difference": -0.001, "mean_absolute_difference_as_percent_of_the_mean_size": 10.0, "mean_absolute_difference_in_changes_between_members_as_percent_of_their_mean_size": 21.1}, "RPBE against r²SCAN": {"on_each_member's_sign": {"agree": 10, "disagree": 0}, "on_each_pair's_order": {"agree": 35, "disagree": 0, "too_close_to_tell": 10}, "mean_difference": 0.103, "mean_absolute_difference_as_percent_of_the_mean_size": 10.9, "mean_absolute_difference_in_changes_between_members_as_percent_of_their_mean_size": 19.3}}}]}